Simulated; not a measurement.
{"material": "F-43m ZnTe(100) on P6₃cm YInO₃(10-10)", "family": "junctions of semiconductors and insulators", "design": {"substrate": "YInO3", "film": "ZnTe", "fit": 1}, "method": "One abrupt interface between two stoichiometric slabs in vacuum, at 0 K, with the film strained to the substrate. Indices are on the axes of each space group's standard setting. Each crystal was relaxed beforehand in r²SCAN+rVV10 in VASP. The learned potential PET-MAD ranked its faces and endings, and with D3 chose the arrangement, and but for magnetic metals and some other magnets set the film's thinning and inner displacements and each slab's far face, which DFT holds as they are. r²SCAN+rVV10 in our DFT code (PAW, 480 eV, dipole correction) relaxed up to 6 Å on each side of the interface, and the same atoms of each slab alone, for up to three pairs of endings. The values are those of the pair with the highest work of separation less the cost of its two cuts, which is the potential's less what the bare slabs gain in DFT. Band edges are those of the unstrained bulk crystals in HSE06, plus any spin–orbit shift from r²SCAN in VASP, lined up by the atoms' potentials in each slab's middle, and followed to the interface along any field there.", "check_against_measurements": {"summary": "The valence offsets were compared with published measurements on 103 pairs, whatever face was measured, and the conduction offsets on 40, many of them derived from measured gaps. They were 0.91 and 0.93 eV off (root mean square). Half of the valence offsets were within 0.38 eV, but 19 missed by over 1 eV, and the worst by 3.9 eV. Sorted afterwards, those with a face that is said to be made neutral by a partly filled plane, or with a warning of a field, did no better than predicting no change, and those with a gap of over 6 eV were about 1.2 eV off. The work and the dipole are unchecked. About a fifth of the library was added after this comparison: most of its magnets, ordered alloys and semimetals, every crystal of over 24 atoms, and those with Pr, Nd or a noble gas.", "properties": {"valence offset": {"bar": "missed, with a mean error in a change of 0.92 eV, against a bar of 0.35 and 1.76 for predicting no change", "least_change_taken_as_resolved": "0.95 eV"}, "conduction offset": {"bar": "missed, with a mean error in a change of 0.70 eV, against a bar of 0.35 and 1.42 for predicting no change", "least_change_taken_as_resolved": "0.95 eV"}}}, "known_limit": "Our DFT code often warns that a k-mesh, which is shifted off Γ, lacks the crystal's symmetry. For 107 bulk crystals with that warning, the HSE06 gaps were within 0.1 eV of VASP's. Its effect on the slabs is untested.", "warnings": ["Only those faces of YInO₃ that have small cells were tried, so it may have one of lower energy.", "Nothing tests how far the two crystals would react in time, or whether this interface could be grown. Other faces, endings or oxygen contents can give very different values."], "caution": "Some of these results are doubtful; see the notes after them.", "substrate": {"formula": "YInO3", "space_group": "P6_3cm", "lattice_lengths_A": [6.275, 6.275, 12.263], "face": "(10-10)", "cells_in_the_ending": 1, "outer_planes_before_relaxing": "Y₂In₂O₄, O₂ at 0.3 Å, Y₂In₂O₄ at 1.9 Å, O₂ at 2.1 Å", "on_the_relaxed_bare_face": "each element's outermost atom lies at a depth of 0.0 Å for O, 0.2 Å for In and 0.3 Å for Y", "hse06_gap_eV": 3.57, "r2scan_rvv10_gap_without_spin_orbit_coupling_eV": 2.59, "spin_orbit_coupling_included": true, "bare_ionisation_energy_eV": 6.43, "bare_electron_affinity_eV": 2.86}, "film": {"formula": "ZnTe", "space_group": "F-43m", "lattice_lengths_A": [6.085, 6.085, 6.085], "face": "(100)", "cells_in_the_ending": 2, "outer_planes_before_relaxing": "Zn, Te₂ at 1.5 Å", "on_the_relaxed_bare_face": "each element's outermost atom lies at a depth of 0.0 Å for Zn and 0.0 Å for Te", "note": "The lattice lengths are the unstrained crystal's, and the bare levels the strained film's.", "hse06_gap_eV": 2.03, "r2scan_rvv10_gap_without_spin_orbit_coupling_eV": 1.83, "spin_orbit_coupling_included": true, "bare_ionisation_energy_eV": 5.22, "bare_electron_affinity_eV": 3.19}, "fit": "4 cells of ZnTe(100) on 1 of YInO₃(10-10), with [010] along [1-210], in 77.0 Å² and 168 atoms; the film is strained by +3.1% and +0.8% in the plane and −2.2% along its normal", "values": {"valence_offset_eV": 2.55, "conduction_offset_eV": 1.01, "work_of_separation_J_per_m2": 1.09, "shortest_distance_across_A": 1.92, "interface_dipole_eV": 1.34, "alignment": "staggered (type II), with the lower conduction edge in YInO₃ and the higher valence edge in ZnTe"}, "standard_errors": {"work_of_separation_J_per_m2": 0.01, "valence_offset_eV": 0.01, "conduction_offset_eV": 0.01, "interface_dipole_eV": 0.01, "shortest_distance_across_A": 0.03}, "definitions": {"valence_offset_eV": "The film's valence edge less the substrate's.", "conduction_offset_eV": "The film's conduction edge less the substrate's.", "work_of_separation_J_per_m2": "The energy to part the interface into two relaxed slabs, with the film still strained.", "shortest_distance_across_A": "The shortest distance between an atom of the substrate and one of the film.", "interface_dipole_eV": "How far joining raises the film's levels against the substrate's, from where a common vacuum level puts them.", "standard_errors": "Rough allowances for tied endings, a field in a slab, charge in r²SCAN's bands or a semimetal's gap on the k-mesh. They aren't statistical, and leave out the method's own error."}, "search": ["the learned potential PET-MAD, with D3's dispersion, relaxed 48 placings of 6 pairs of endings, and has a work of separation of 1.11 J/m² for this one", "YInO₃ ends, before relaxing and in one cell of its face, in Y₂In₂O₄, O₂ at 0.3 Å, Y₂In₂O₄ at 1.9 Å, O₂ at 2.1 Å", "ZnTe(100) is made neutral by a partly filled outer plane, and ends, before relaxing and in 2 cells of its face, in Zn, Te₂ at 1.5 Å"], "other_endings": ["in the same DFT with YInO₃ ending in Y₂In₂O₆, Y₂In₂O₄ at 1.8 Å, O₂ at 2.0 Å, which ranks 0.03 J/m² behind: valence offset +2.53 eV, conduction offset +0.99 eV, dipole +1.32 eV and work of separation 1.06 J/m², with a bare ionisation energy of 6.43 eV for YInO₃ and Zn–O nearest across (its joined cell's furthest atom, of Zn, moved 0.97 Å; less sure, for a rearranged bare slab)", "in the same DFT with YInO₃ ending in Y₂In₂O₄, O₂ at 0.3 Å, Y₂In₂O₆ at 2.0 Å, which ranks 0.04 J/m² behind: valence offset +2.55 eV, conduction offset +1.01 eV, dipole +1.31 eV and work of separation 1.05 J/m², with a bare ionisation energy of 6.46 eV for YInO₃ and Zn–O nearest across (its joined cell's furthest atom, of Zn, moved 0.95 Å; less sure, for a rearranged bare slab)", "another pair of endings ties with the first, in this ranking or in the potential's alone, so its values could have come first"], "bonding": "shortest distance across 1.92 Å (Zn–O, the film's atom first); contacts within 1.17 times their covalent radii and 0.7 Å of both atoms' shortest: Zn–O 5.2 per nm² at 1.92–2.09 Å, Te–In 2.6 per nm² at 2.81–2.95 Å, Te–Y 2.6 per nm² at 3.11 Å", "structure": {"cell_A": [[6.275, 0.0, 0.0], [0.0, 12.263, 0.0], [0.0, 0.0, 51.2]], "symbols": "Y Y In In O O O O O O O O Y Y In In O O O O O O In In Y Y O O O O Y Y In In O O O O O O O O Y Y In In O O O O O O Y Y In In O O O O Y Y In In O O O O O O O O Y Y In In O O O O O O Y Y In In O O O O Y Y In In O O O O O O O O Y Y In In O O O O O O Y Y In In O O O O Zn Te Te Zn Zn Te Te Zn Zn Te Te Zn Zn Te Te Zn Zn Te Te Zn Zn Te Te Zn Zn Te Te Zn Zn Te Te Zn Zn Te Te Zn Zn Te Te Zn Zn Te Te Zn Zn Te Te Zn", "substrate_atoms": 120, "positions_from_the_learned_potential_A": [[6.24, 0.17, 7.01], [0.04, 6.31, 7.02], [4.46, 9.05, 6.91], [1.82, 2.92, 6.91], [0.23, 8.56, 6.76], [6.05, 2.43, 6.77], [4.51, 11.07, 6.74], [1.76, 4.94, 6.75], [4.14, 7.05, 6.91], [2.14, 0.91, 6.91], [0.96, 11.14, 8.46], [5.32, 5.01, 8.46], [3.13, 11.89, 8.54], [3.15, 5.76, 8.54], [1.12, 9.03, 8.57], [5.15, 2.9, 8.57], [3.18, 9.42, 8.61], [3.09, 3.29, 8.61], [1.16, 6.92, 8.81], [5.11, 0.79, 8.81], [2.01, 0.81, 10.26], [4.27, 6.94, 10.26], [2.07, 2.88, 10.43], [4.2, 9.01, 10.43], [6.27, 5.73, 10.46], [0.0, 11.86, 10.46], [6.24, 3.22, 10.39], [0.04, 9.35, 10.39], [2.17, 4.97, 10.58], [4.1, 11.11, 10.58], [3.14, 0.06, 12.23], [3.14, 6.19, 12.23], [1.05, 9.01, 12.23], [5.23, 2.88, 12.23], [3.14, 8.61, 12.23], [3.14, 2.48, 12.23], [1.22, 11.11, 12.23], [5.06, 4.98, 12.23], [0.86, 6.93, 12.23], [5.41, 0.8, 12.23], [4.1, 11.11, 13.89], [2.18, 4.98, 13.89], [6.28, 11.89, 14.04], [6.28, 5.76, 14.04], [4.18, 9.01, 14.04], [2.09, 2.88, 14.04], [6.28, 9.36, 14.04], [6.28, 3.23, 14.04], [4.28, 6.93, 14.2], [2.0, 0.8, 14.2], [5.14, 0.8, 15.7], [1.14, 6.93, 15.7], [3.14, 5.76, 15.86], [3.14, 11.89, 15.86], [5.23, 2.88, 15.86], [1.05, 9.01, 15.86], [3.14, 3.23, 15.86], [3.14, 9.36, 15.86], [5.32, 4.98, 16.01], [0.96, 11.11, 16.01], [6.28, 0.06, 17.67], [6.28, 6.19, 17.67], [4.18, 9.01, 17.67], [2.09, 2.88, 17.67], [6.28, 8.61, 17.67], [6.28, 2.48, 17.67], [4.36, 11.11, 17.67], [1.92, 4.98, 17.67], [4.0, 6.93, 17.67], [2.28, 0.8, 17.67], [0.96, 11.11, 19.33], [5.32, 4.98, 19.33], [3.14, 11.89, 19.48], [3.14, 5.76, 19.48], [1.05, 9.01, 19.48], [5.23, 2.88, 19.48], [3.14, 9.36, 19.48], [3.14, 3.23, 19.48], [1.14, 6.93, 19.64], [5.14, 0.8, 19.64], [2.0, 0.8, 21.13], [4.28, 6.93, 21.13], [0.0, 5.76, 21.29], [0.0, 11.89, 21.29], [2.09, 2.88, 21.29], [4.18, 9.01, 21.29], [0.0, 3.23, 21.29], [0.0, 9.36, 21.29], [2.18, 4.98, 21.44], [4.1, 11.11, 21.44], [3.14, 0.08, 23.05], [3.14, 6.22, 23.04], [1.05, 9.03, 23.14], [5.23, 2.89, 23.12], [3.15, 8.63, 23.12], [3.13, 2.49, 23.11], [1.2, 11.11, 23.13], [5.06, 4.98, 23.12], [0.85, 6.97, 23.1], [5.42, 0.82, 23.1], [4.13, 11.12, 24.68], [2.14, 4.99, 24.67], [6.25, 11.89, 24.89], [0.02, 5.75, 24.87], [4.21, 8.99, 24.94], [2.1, 2.85, 24.94], [0.05, 9.34, 25.03], [0.0, 3.19, 24.96], [4.27, 6.9, 25.08], [1.98, 0.76, 25.06], [4.98, 0.8, 26.52], [1.2, 6.88, 26.65], [3.16, 5.64, 26.51], [3.07, 11.78, 26.52], [5.23, 2.89, 26.82], [1.13, 9.04, 26.88], [3.24, 3.38, 26.56], [3.09, 9.52, 26.57], [5.41, 5.03, 26.86], [0.86, 11.23, 27.02], [2.17, 10.0, 44.46], [0.43, 11.71, 44.42], [3.92, 2.16, 44.42], [5.31, 10.0, 42.86], [2.17, 0.8, 42.86], [3.73, 11.52, 41.35], [0.61, 2.34, 41.35], [2.17, 10.0, 39.86], [5.31, 0.8, 39.86], [0.6, 11.53, 38.37], [3.74, 2.33, 38.37], [5.31, 10.0, 36.89], [2.17, 0.8, 36.89], [3.74, 11.53, 35.4], [0.6, 2.33, 35.4], [2.17, 10.0, 33.91], [5.31, 0.8, 33.91], [0.64, 11.56, 32.39], [3.75, 2.35, 32.41], [5.29, 9.96, 31.03], [2.28, 0.8, 30.88], [3.82, 11.44, 29.5], [0.66, 2.38, 29.18], [5.96, 0.06, 28.14], [2.17, 3.87, 44.46], [0.43, 5.58, 44.42], [3.92, 8.29, 44.42], [5.31, 3.87, 42.86], [2.17, 6.93, 42.86], [3.73, 5.39, 41.35], [0.61, 8.47, 41.35], [2.17, 3.87, 39.86], [5.31, 6.93, 39.86], [0.6, 5.4, 38.37], [3.74, 8.46, 38.37], [5.31, 3.87, 36.89], [2.17, 6.93, 36.89], [3.74, 5.4, 35.4], [0.6, 8.46, 35.4], [2.17, 3.87, 33.91], [5.31, 6.93, 33.91], [0.57, 5.35, 32.41], [3.74, 8.47, 32.5], [5.32, 3.78, 30.82], [2.24, 6.89, 31.05], [3.72, 5.44, 29.56], [0.56, 8.38, 29.57], [6.1, 6.31, 28.11]], "relaxed_positions_A": [[6.24, 0.17, 7.01], [0.04, 6.31, 7.02], [4.46, 9.05, 6.91], [1.82, 2.92, 6.91], [0.23, 8.56, 6.76], [6.05, 2.43, 6.77], [4.51, 11.07, 6.74], [1.76, 4.94, 6.75], [4.14, 7.05, 6.91], [2.14, 0.91, 6.91], [0.96, 11.14, 8.46], [5.32, 5.01, 8.46], [3.13, 11.89, 8.54], [3.15, 5.76, 8.54], [1.12, 9.03, 8.57], [5.15, 2.9, 8.57], [3.18, 9.42, 8.61], [3.09, 3.29, 8.61], [1.16, 6.92, 8.81], [5.11, 0.79, 8.81], [2.01, 0.81, 10.26], [4.27, 6.94, 10.26], [2.07, 2.88, 10.43], [4.2, 9.01, 10.43], [6.27, 5.73, 10.46], [0.0, 11.86, 10.46], [6.24, 3.22, 10.39], [0.04, 9.35, 10.39], [2.17, 4.97, 10.58], [4.1, 11.11, 10.58], [3.14, 0.06, 12.23], [3.14, 6.19, 12.23], [1.05, 9.01, 12.23], [5.23, 2.88, 12.23], [3.14, 8.61, 12.23], [3.14, 2.48, 12.23], [1.22, 11.11, 12.23], [5.06, 4.98, 12.23], [0.86, 6.93, 12.23], [5.41, 0.8, 12.23], [4.1, 11.11, 13.89], [2.18, 4.98, 13.89], [6.28, 11.89, 14.04], [6.28, 5.76, 14.04], [4.18, 9.01, 14.04], [2.09, 2.88, 14.04], [6.28, 9.36, 14.04], [6.28, 3.23, 14.04], [4.28, 6.93, 14.2], [2.0, 0.8, 14.2], [5.14, 0.8, 15.7], [1.14, 6.93, 15.7], [3.14, 5.76, 15.86], [3.14, 11.89, 15.86], [5.23, 2.88, 15.86], [1.05, 9.01, 15.86], [3.14, 3.23, 15.86], [3.14, 9.36, 15.86], [5.32, 4.98, 16.01], [0.96, 11.11, 16.01], [6.28, 0.06, 17.67], [6.28, 6.19, 17.67], [4.18, 9.01, 17.67], [2.09, 2.88, 17.67], [6.28, 8.61, 17.67], [6.28, 2.48, 17.67], [4.36, 11.11, 17.67], [1.92, 4.98, 17.67], [4.0, 6.93, 17.67], [2.28, 0.8, 17.67], [0.96, 11.11, 19.33], [5.32, 4.98, 19.33], [3.14, 11.89, 19.48], [3.14, 5.76, 19.48], [1.05, 9.01, 19.48], [5.23, 2.88, 19.48], [3.14, 9.36, 19.48], [3.14, 3.23, 19.48], [1.14, 6.93, 19.64], [5.14, 0.8, 19.64], [2.0, 0.8, 21.13], [4.28, 6.93, 21.13], [0.0, 5.76, 21.29], [0.0, 11.89, 21.29], [2.09, 2.88, 21.29], [4.18, 9.01, 21.29], [0.0, 3.23, 21.29], [0.0, 9.36, 21.29], [2.18, 4.98, 21.44], [4.1, 11.11, 21.44], [3.14, 0.08, 23.05], [3.14, 6.22, 23.05], [1.05, 9.03, 23.15], [5.23, 2.89, 23.13], [3.15, 8.62, 23.11], [3.13, 2.48, 23.11], [1.2, 11.11, 23.11], [5.06, 4.98, 23.1], [0.85, 6.97, 23.09], [5.42, 0.82, 23.09], [4.13, 11.12, 24.66], [2.13, 4.99, 24.66], [6.24, 11.9, 24.9], [0.02, 5.75, 24.87], [4.22, 8.99, 24.94], [2.08, 2.85, 24.94], [0.05, 9.34, 25.04], [-0.01, 3.2, 24.96], [4.27, 6.9, 25.07], [1.97, 0.75, 25.03], [4.97, 0.8, 26.51], [1.19, 6.87, 26.65], [3.15, 5.63, 26.52], [3.06, 11.79, 26.51], [5.23, 2.89, 26.83], [1.12, 9.04, 26.91], [3.24, 3.38, 26.55], [3.08, 9.53, 26.55], [5.4, 5.04, 26.85], [0.85, 11.24, 27.01], [2.2, 9.99, 44.48], [0.46, 11.71, 44.44], [3.94, 2.15, 44.44], [5.34, 9.99, 42.88], [2.2, 0.79, 42.88], [3.76, 11.52, 41.37], [0.64, 2.34, 41.38], [2.2, 9.99, 39.89], [5.34, 0.79, 39.89], [0.63, 11.52, 38.4], [3.77, 2.33, 38.4], [5.34, 9.99, 36.91], [2.2, 0.79, 36.91], [3.77, 11.52, 35.42], [0.63, 2.33, 35.42], [2.2, 9.99, 33.93], [5.34, 0.79, 33.93], [0.67, 11.55, 32.4], [3.78, 2.34, 32.42], [5.33, 9.94, 31.05], [2.33, 0.76, 30.9], [3.84, 11.4, 29.5], [0.68, 2.36, 29.17], [5.95, 0.06, 28.14], [2.2, 3.86, 44.48], [0.46, 5.57, 44.44], [3.94, 8.28, 44.44], [5.34, 3.86, 42.88], [2.2, 6.93, 42.88], [3.76, 5.38, 41.37], [0.64, 8.47, 41.38], [2.2, 3.86, 39.89], [5.34, 6.93, 39.89], [0.63, 5.39, 38.4], [3.77, 8.46, 38.4], [5.34, 3.86, 36.91], [2.2, 6.93, 36.91], [3.77, 5.39, 35.42], [0.63, 8.46, 35.42], [2.2, 3.86, 33.93], [5.34, 6.93, 33.93], [0.59, 5.34, 32.44], [3.76, 8.46, 32.53], [5.35, 3.76, 30.83], [2.28, 6.87, 31.08], [3.75, 5.42, 29.56], [0.58, 8.36, 29.58], [6.08, 6.31, 28.11]], "largest_force_eV_per_A": 0.055}, "notes_on_the_results": {"warnings": ["ZnTe's bare levels, and so the dipole, are those of its partly filled plane, and may be far from a real surface's. So may the line-up, where the crystals hardly bond.", "Alone, the slab of ZnTe has rearranged, moving an atom of Zn by 1.4 Å. Its bare levels are that slab's, and the work is measured against it."]}, "run_times": ["structure search with the learned potential PET-MAD and D3 (168 atoms): 470 s on 16 vCPUs (AMD EPYC).", "r²SCAN+rVV10 potentials and edges of a bulk crystal in our DFT code, 2 runs (2 to 30 atoms): 4 to 14 s each on 16 vCPUs (AMD EPYC, Intel Xeon).", "HSE06 band edges of a bulk crystal in our DFT code (30 atoms): 16 s on 60 vCPUs (AMD EPYC).", "HSE06 band edges of a bulk crystal in our DFT code (2 atoms): 26 s on 16 vCPUs (Intel Xeon).", "r²SCAN+rVV10 relaxation of a slab in our DFT code, 7 runs (48 to 168 atoms): 73 to 1,006 s each on 16 vCPUs (Intel Xeon).", "r²SCAN+rVV10 single point of a slab in our DFT code, 7 runs (48 to 168 atoms): 64 to 347 s each on 16 vCPUs (Intel Xeon)."]}